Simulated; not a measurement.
{"property": "how strain changes a point defect's energies", "host": "zinc-blende InP", "formula": "InP", "defect": "Zr on a site of In", "symbol": "Zr_In", "method": "Plane-wave PAW DFT, in a supercell of 256 sites with one k-point away from Γ, Gaussian smearing of 0.01 eV and no symmetry, at 0 K and without vibrations, dispersion or spin–orbit coupling. Each charge starts from its own lowest site, structure and spin, which a search of many sites, rebonded shapes and random moves had found in r²SCAN and HSE06, without strain. HSE06 relaxed the atoms to 0.005 eV/Å without strain, and to 0.01 at each strain of the series. DD-r²SCAN and r²SCAN each moved the atoms again, without strain. Each method has its own lattice and elastic constants, and its cutoff's middle is 390 eV in HSE06, 450 eV in DD-r²SCAN and 450 eV in r²SCAN. DD-r²SCAN is a dielectric-dependent global hybrid on r²SCAN, whose 10.3% of exact exchange is the inverse of r²SCAN's optical permittivity. Each relaxed cell was searched for lower electronic states. A strained one starts from the unstrained structure and magnetic order, so another form may come lower under strain. Dipoles come from the stress less the perfect supercell's, averaged over the defect's own symmetry. Charged formation energies have Kumagai and Oba's correction, with r²SCAN's static permittivity and its slope in the strain. Their dipoles take the band edge's own slope, in place of the program's estimated offset.", "known_error": "Against measurements, and as a share of their mean size, HSE06 missed the volumes of 12 dopants in Si, Ge, GaAs and diamond by 20% on average, the pressure shifts of 16 levels in Si, Ge, GaAs and InP by 19%, and the traceless dipoles of 6 defects in Si and diamond by 26%, with every clear sign right. Most of those levels' shifts are largely the band's own. No other host was checked, and so no oxide or nitride.", "definitions": "Strain and stress are positive in tension. The conventional cell's a lies along x and its b in the plane of x and y, and tensors are listed as xx, yy, zz, yz, xz and xy. The elastic dipole is minus the formation energy's slope in the strain, with the atoms' chemical potentials fixed. The relaxation volume is that energy's slope in the pressure, where 1 Å³ is 6.24 meV/GPa. It's the crystal's change of volume at a fixed number of sites. An atom's listed neighbours are only its nearest, and may leave out bonds that are over about a tenth longer. A charged defect's values depend on where its electrons go, and have the Fermi level tied to the valence band's top unless they name the conduction band. Where a strain splits either edge, dipoles and slopes take its mean, while the series takes the highest valence state and the lowest conduction one. Under biaxial strain the crystal is a film on the named plane with a free face, and under uniaxial stress a bar along the named direction with free sides, both by linear elasticity.", "notes": [], "host_crystal": {"space_group": "F-43m", "a_b_c_Å": {"HSE06": [5.902, 5.902, 5.902], "DD-r²SCAN": [5.892, 5.892, 5.892], "r²SCAN": [5.907, 5.907, 5.907]}, "volume_per_atom_Å3": {"HSE06": 25.7, "DD-r²SCAN": 25.57, "r²SCAN": 25.76}, "bulk_modulus_GPa": {"HSE06": 69, "DD-r²SCAN": 71, "r²SCAN": 68}, "elastic_constants_in_HSE06_GPa": {"C11": 100, "C12": 54, "C44": 47}, "band_gap_eV": {"HSE06": 1.36, "DD-r²SCAN": 1.53, "r²SCAN": 1.03}, "gap_under_pressure_meV_per_GPa": {"HSE06": 88.5, "DD-r²SCAN": 87.7, "r²SCAN": 85.5}, "dipole_to_add_per_unit_charge_for_the_conduction_band_in_HSE06_eV": [6.1, 6.1, 6.1, 0.0, 0.0, 0.0]}, "states": [{"charge": 1, "net_spin_μB": 0, "structure_in_HSE06": {"point_group_within_0.04_Å": "-43m", "in_words": "One Zr has 4 P at 2.53 to 2.54 Å, and lies on a site of In, which in the perfect crystal has 4 neighbours at a mean 2.56 Å.", "nearest_atoms_Å": ["Zr 0.00 0.00 0.00", "P -1.46 -1.46 -1.46", "P 1.46 1.46 -1.46", "P 1.46 -1.46 1.46", "P -1.46 1.46 1.46"]}, "Bader_charges_and_volumes_in_HSE06": "Zr +1.92 e and 16.8 Å³; the perfect host's In +0.99 e and 21.4 Å³; the perfect host's P -0.99 e and 30.0 Å³", "elastic_dipole_eV": {"HSE06": [1.5, 1.5, 1.5, 0.0, 0.0, 0.0], "DD-r²SCAN": [1.7, 1.7, 1.7, 0.0, 0.0, 0.0], "r²SCAN": [1.6, 1.6, 1.6, 0.0, 0.0, 0.0]}, "relaxation_volume_Å3": {"HSE06": 3.5, "DD-r²SCAN": 3.9, "r²SCAN": 3.8}, "relaxation_volume_with_the_Fermi_level_at_the_conduction_band_Å3": {"HSE06": 17.7, "DD-r²SCAN": 17.9, "r²SCAN": 17.5}, "slopes_of_the_formation_energy": {"meV_per_%_of_biaxial_strain": {"(0 0 1)": {"HSE06": -14, "DD-r²SCAN": -16, "r²SCAN": -15}}, "meV_per_%_of_strain_under_uniaxial_stress": {"[1 1 0]": {"HSE06": -7, "DD-r²SCAN": -8, "r²SCAN": -7}}}}], "agreement_of_the_methods": "Each of the defect's volumes and slopes has 3 methods. Of the 3 that aren't close to zero, they agree on every sign, and their range is a median 10% of the largest size.", "series_in_HSE06": {"hydrostatic_pressure": {"volume_change_%": [-1.5, 0.0, 1.5], "pressure_GPa": [1.08, 0.0, -1.0], "band_gap_eV": [1.456, 1.364, 1.272], "charge_+1": {"change_in_formation_energy_meV": [24, 0, -22], "the_same_at_the_conduction_band_meV": [115, 0, -114], "mean_distance_from_Zr_to_its_4_nearest_P_Å": [2.524, 2.535, 2.545]}}, "biaxial_strain_on_(0 0 1)": {"strain_%": [-2.0, -1.0, 0.0, 1.0, 2.0], "stress_GPa": [-2.05, -0.99, 0.0, 0.94, 1.82], "volume_change_per_unit_strain": 0.93, "band_gap_eV": [1.398, 1.384, 1.364, 1.24, 1.119], "rise_of_the_valence_top_beyond_its_mean_slope_meV": [75, 36, 0, 66, 127], "what_spin–orbit_coupling_would_add_to_that_rise_meV": [-3, -2, 0, -21, -28], "charge_+1": {"change_in_formation_energy_meV": [90, 47, 0, 49, 90], "the_same_at_the_conduction_band_meV": [124, 66, 0, -75, -156], "mean_distance_from_Zr_to_its_4_nearest_P_Å": [2.523, 2.529, 2.535, 2.54, 2.546]}}, "uniaxial_stress_along_[1 1 0]": {"strain_%": [-1.0, 0.0, 1.0], "stress_GPa": [-0.97, 0.0, 0.94], "volume_change_per_unit_strain": 0.46, "band_gap_eV": [1.339, 1.364, 1.302], "rise_of_the_valence_top_beyond_its_mean_slope_meV": [51, 0, 32], "what_spin–orbit_coupling_would_add_to_that_rise_meV": [-18, 0, -8], "charge_+1": {"change_in_formation_energy_meV": [56, 0, 23], "the_same_at_the_conduction_band_meV": [31, 0, -39], "mean_distance_from_Zr_to_its_4_nearest_P_Å": [2.532, 2.535, 2.537]}}}, "run_times": ["HSE06 relaxation and search for lower states of the perfect supercell, in the DFT code (256 atoms): 72 s on one H200.", "HSE06 relaxation and search for lower states, in the DFT code (256 atoms): 77 s on one H100.", "HSE06 relaxations and searches for lower states under strain of the perfect supercell, in the DFT code, 3 runs (256 atoms): 112 to 225 s each on one H200.", "HSE06 relaxations and searches for lower states under strain, in the DFT code (256 atoms): 560 s on one H100.", "DD-r²SCAN relaxation and search for lower states of the perfect supercell, in the DFT code (256 atoms): 83 s on one H200.", "DD-r²SCAN relaxation and search for lower states, in the DFT code (256 atoms): 98 s on one H100.", "r²SCAN relaxation and search for lower states of the perfect supercell, in the DFT code (256 atoms): 167 s on 32 vCPUs (AMD EPYC).", "r²SCAN relaxation and search for lower states, in the DFT code (256 atoms): 405 s on 32 vCPUs (AMD EPYC 9755)."]}